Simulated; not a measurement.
{"material": "F-43m GaP(110) on Pm-3m SrTiO₃(110)", "family": "junctions of semiconductors and insulators", "design": {"substrate": "SrTiO3", "film": "GaP", "fit": 1}, "method": "One abrupt interface between two stoichiometric slabs in vacuum, at 0 K, with the film strained to the substrate. Indices are on the axes of each space group's standard setting. Each crystal was relaxed beforehand in r²SCAN+rVV10 in VASP. The learned potential PET-MAD ranked its faces and endings, and with D3 chose the arrangement, and but for magnetic metals and some other magnets set the film's thinning and inner displacements and each slab's far face, which DFT holds as they are. r²SCAN+rVV10 in our DFT code (PAW, 480 eV, dipole correction) relaxed up to 6 Å on each side of the interface, and the same atoms of each slab alone, for up to three pairs of endings. The values are those of the pair with the highest work of separation less the cost of its two cuts, which is the potential's less what the bare slabs gain in DFT. Band edges are those of the unstrained bulk crystals in HSE06, plus any spin–orbit shift from r²SCAN in VASP, lined up by the atoms' potentials in each slab's middle, and followed to the interface along any field there.", "check_against_measurements": {"summary": "The valence offsets were compared with published measurements on 103 pairs, whatever face was measured, and the conduction offsets on 40, many of them derived from measured gaps. They were 0.91 and 0.93 eV off (root mean square). Half of the valence offsets were within 0.38 eV, but 19 missed by over 1 eV, and the worst by 3.9 eV. Sorted afterwards, those with a face that is said to be made neutral by a partly filled plane, or with a warning of a field, did no better than predicting no change, and those with a gap of over 6 eV were about 1.2 eV off. The work and the dipole are unchecked. About a fifth of the library was added after this comparison: most of its magnets, ordered alloys and semimetals, every crystal of over 24 atoms, and those with Pr, Nd or a noble gas.", "properties": {"valence offset": {"bar": "missed, with a mean error in a change of 0.92 eV, against a bar of 0.35 and 1.76 for predicting no change", "least_change_taken_as_resolved": "0.95 eV"}, "conduction offset": {"bar": "missed, with a mean error in a change of 0.70 eV, against a bar of 0.35 and 1.42 for predicting no change", "least_change_taken_as_resolved": "0.95 eV"}}}, "known_limit": "Our DFT code often warns that a k-mesh, which is shifted off Γ, lacks the crystal's symmetry. For 107 bulk crystals with that warning, the HSE06 gaps were within 0.1 eV of VASP's. Its effect on the slabs is untested.", "warnings": ["Nothing tests how far the two crystals would react in time, or whether this interface could be grown. Other faces, endings or oxygen contents can give very different values."], "caution": "Some of these results are doubtful; see the notes after them.", "substrate": {"formula": "SrTiO3", "space_group": "Pm-3m", "lattice_lengths_A": [3.902, 3.902, 3.902], "face": "(110)", "cells_in_the_ending": 1, "outer_planes_before_relaxing": "O, SrTiO at 1.4 Å, O₂ at 2.8 Å (the cut goes through a plane of O₂, and leaves it partly filled, with O)", "on_the_relaxed_bare_face": "each element's outermost atom lies at a depth of 0.0 Å for O, 1.0 Å for Ti and 1.0 Å for Sr", "hse06_gap_eV": 3.34, "r2scan_rvv10_gap_without_spin_orbit_coupling_eV": 2.27, "spin_orbit_coupling_included": true, "bare_ionisation_energy_eV": 7.16, "bare_electron_affinity_eV": 3.83}, "film": {"formula": "GaP", "space_group": "F-43m", "lattice_lengths_A": [5.434, 5.434, 5.434], "face": "(110)", "cells_in_the_ending": 1, "outer_planes_before_relaxing": "GaP, GaP at 1.9 Å", "on_the_relaxed_bare_face": "each element's outermost atom lies at a depth of 0.0 Å for P and 0.6 Å for Ga", "note": "The lattice lengths are the unstrained crystal's, and the bare levels the strained film's.", "hse06_gap_eV": 2.21, "r2scan_rvv10_gap_without_spin_orbit_coupling_eV": 1.79, "spin_orbit_coupling_included": true, "bare_ionisation_energy_eV": 5.79, "bare_electron_affinity_eV": 3.57}, "fit": "1 cell of GaP(110) on 1 of SrTiO₃(110), with [1-10] along [001], in 21.5 Å² and 55 atoms; the film is strained by +1.5% and +1.5% in the plane and −0.6% along its normal", "values": {"valence_offset_eV": 3.1, "conduction_offset_eV": 1.98, "work_of_separation_J_per_m2": 1.26, "shortest_distance_across_A": 1.97, "interface_dipole_eV": 1.72, "alignment": "staggered (type II), with the lower conduction edge in SrTiO₃ and the higher valence edge in GaP"}, "standard_errors": {"valence_offset_eV": 0.2, "conduction_offset_eV": 0.2, "interface_dipole_eV": 0.2}, "definitions": {"valence_offset_eV": "The film's valence edge less the substrate's.", "conduction_offset_eV": "The film's conduction edge less the substrate's.", "work_of_separation_J_per_m2": "The energy to part the interface into two relaxed slabs, with the film still strained.", "shortest_distance_across_A": "The shortest distance between an atom of the substrate and one of the film.", "interface_dipole_eV": "How far joining raises the film's levels against the substrate's, from where a common vacuum level puts them.", "standard_errors": "Rough allowances for tied endings, a field in a slab, charge in r²SCAN's bands or a semimetal's gap on the k-mesh. They aren't statistical, and leave out the method's own error."}, "search": ["the learned potential PET-MAD, with D3's dispersion, relaxed 32 placings, and has a work of separation of 1.32 J/m² for this one", "SrTiO₃ ends, before relaxing and in one cell of its face, in O, SrTiO at 1.4 Å, O₂ at 2.8 Å (the cut goes through a plane of O₂, and leaves it partly filled, with O)", "GaP ends, before relaxing and in one cell of its face, in GaP, GaP at 1.9 Å"], "other_endings": [], "bonding": "shortest distance across 1.97 Å (Ga–O, the film's atom first); contacts within 1.17 times their covalent radii and 0.7 Å of both atoms' shortest: Ga–O 4.6 per nm² at 1.97 Å, P–Sr 4.6 per nm² at 3.08 Å", "structure": {"cell_A": [[3.902, 0.0, 0.0], [0.0, 5.518, 0.0], [0.0, 0.0, 51.2]], "symbols": "O Sr Ti O O O Sr Ti O O O Sr Ti O O O Sr Ti O O O Sr Ti O O O Sr Ti O O O Sr Ti O O Ga P Ga P Ga P Ga P Ga P Ga P Ga P Ga P Ga P Ga P", "substrate_atoms": 35, "positions_from_the_learned_potential_A": [[1.95, 4.44, 6.73], [0.0, 0.07, 7.82], [1.95, 3.03, 7.76], [0.0, 2.6, 7.64], [1.95, 1.2, 9.05], [1.95, 3.96, 9.31], [0.0, 2.79, 10.59], [1.95, 0.07, 10.54], [0.0, 5.5, 10.55], [1.95, 4.14, 11.93], [1.95, 1.38, 11.93], [0.0, 0.0, 13.31], [1.95, 2.76, 13.31], [0.0, 2.76, 13.31], [1.95, 1.38, 14.69], [1.95, 4.14, 14.69], [0.0, 2.76, 16.07], [1.95, 0.0, 16.07], [0.0, 0.0, 16.07], [1.95, 4.14, 17.45], [1.95, 1.38, 17.45], [0.0, 0.0, 18.83], [1.95, 2.76, 18.83], [0.0, 2.76, 18.83], [1.96, 1.44, 20.34], [1.96, 4.2, 20.15], [3.89, 2.8, 21.46], [1.92, 0.01, 21.62], [0.02, 5.49, 21.6], [1.96, 3.84, 22.74], [1.97, 0.93, 23.32], [3.89, 5.3, 24.54], [1.88, 2.7, 24.13], [0.02, 2.58, 24.07], [1.98, 3.88, 25.56], [0.06, 5.44, 43.88], [2.02, 4.31, 44.47], [2.02, 3.06, 42.45], [0.07, 1.7, 42.37], [0.07, 0.29, 40.45], [2.02, 4.43, 40.49], [2.01, 3.06, 38.57], [0.06, 1.7, 38.57], [0.06, 0.31, 36.66], [2.01, 4.46, 36.66], [2.01, 3.06, 34.75], [0.06, 1.7, 34.75], [0.06, 0.31, 32.84], [2.01, 4.46, 32.84], [2.02, 3.06, 30.92], [0.06, 1.69, 30.94], [0.07, 0.31, 29.0], [2.01, 4.47, 29.05], [2.01, 2.94, 27.26], [0.06, 1.6, 27.08]], "relaxed_positions_A": [[1.95, 4.44, 6.73], [0.0, 0.07, 7.82], [1.95, 3.03, 7.76], [0.0, 2.6, 7.64], [1.95, 1.2, 9.05], [1.95, 3.96, 9.31], [0.0, 2.79, 10.59], [1.95, 0.07, 10.54], [0.0, 5.5, 10.55], [1.95, 4.14, 11.93], [1.95, 1.38, 11.93], [0.0, 0.0, 13.31], [1.95, 2.76, 13.31], [0.0, 2.76, 13.31], [1.95, 1.38, 14.69], [1.95, 4.14, 14.69], [0.0, 2.76, 16.07], [1.95, 0.0, 16.07], [0.0, 0.0, 16.07], [1.95, 4.14, 17.45], [1.95, 1.38, 17.45], [0.0, 0.0, 18.83], [1.95, 2.76, 18.83], [0.0, 2.76, 18.83], [1.95, 1.43, 20.31], [1.95, 4.18, 20.13], [3.9, 2.78, 21.48], [1.94, 0.0, 21.62], [0.0, 5.5, 21.57], [1.95, 3.86, 22.73], [1.96, 0.95, 23.28], [3.9, 5.33, 24.54], [1.92, 2.73, 24.15], [0.01, 2.61, 24.05], [1.97, 3.94, 25.53], [0.06, 5.44, 43.87], [2.01, 4.32, 44.46], [2.01, 3.06, 42.44], [0.06, 1.71, 42.37], [0.06, 0.29, 40.44], [2.01, 4.44, 40.48], [2.0, 3.07, 38.56], [0.05, 1.7, 38.56], [0.05, 0.31, 36.65], [2.01, 4.46, 36.65], [2.0, 3.07, 34.74], [0.05, 1.7, 34.74], [0.05, 0.31, 32.83], [2.01, 4.46, 32.83], [2.01, 3.07, 30.92], [0.05, 1.7, 30.92], [0.05, 0.33, 28.99], [2.01, 4.48, 29.02], [2.0, 2.96, 27.25], [0.05, 1.62, 27.04]], "largest_force_eV_per_A": 0.033}, "notes_on_the_results": {"warnings": ["SrTiO₃'s bare levels, and so the dipole, are those of its partly filled plane, and may be far from a real surface's. So may the line-up, where the crystals hardly bond.", "In r²SCAN's narrower gaps the two crystals' bands overlap, so charge that passes between them may make the offsets too small."]}, "run_times": ["structure search with the learned potential PET-MAD and D3 (55 atoms): 144 s on 16 vCPUs (AMD EPYC).", "r²SCAN+rVV10 potentials and edges of a bulk crystal in our DFT code, 2 runs (2 to 5 atoms): 3 to 4 s each on 16 vCPUs (AMD EPYC).", "HSE06 band edges of a bulk crystal in our DFT code, 2 runs (2 to 5 atoms): 5 to 8 s each on 16 vCPUs (Intel Xeon).", "r²SCAN+rVV10 relaxation of a slab in our DFT code, 3 runs (20 to 55 atoms): 13 to 119 s each on 16 vCPUs (AMD EPYC).", "r²SCAN+rVV10 single point of a slab in our DFT code, 3 runs (20 to 55 atoms): 7 to 48 s each on 16 vCPUs (AMD EPYC)."]}